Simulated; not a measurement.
{"formula": "MnS2", "space_group": "C2/m", "property": "effective masses", "method": {"name": "r²SCAN+rVV10 without spin–orbit coupling or phonons, as the bare bands' conductivity masses, averaged over each edge's carriers at 300 K", "program": "The DFT code and BoltzTraP2 26.3.1", "known_error": "We have no test on magnets, whose masses depend strongly on the functional."}, "notes": ["The layers lie in the ab plane.", "A carrier's mass is the harmonic mean over directions.", "The distance to the next band is the least at one k-point, among the states within 0.1 eV of the edge.", "The moments are held in their order, which a real crystal may have lost at 300 K. Another order, even of nearly the same energy, can halve or double a heavy mass.", "The magnetic cell is 4 times as large as the crystal's primitive cell. That folds the bands, so the next band can be the same one, brought from another wavevector.", "The remaining notes are on the crystal's structure and ground state.", "A non-collinear magnetic order, of which none was calculated, may be lower.", "Without a U, the gap in r²SCAN+rVV10 of a compound with moments on an open d shell can be several times too narrow.", "r²SCAN+rVV10 can choose the wrong magnetic order, or give one to a crystal that really has none."], "caution": "Some of these results are doubtful; see the notes after them.", "values": {"electron_mass_mₑ": 0.91, "electron_masses_by_direction_mₑ": {"along b": 0.62, "normal to the bc plane": 0.95, "along c": 1.6}, "electron_mass_within_layers_mₑ": 0.76, "electron_density_of_states_mass_mₑ": 1.7, "effective_density_of_conduction_states_at_300_K_per_cm3": 5.6e+19, "distance_to_the_next_conduction_band_of_its_spin_eV": 0.16, "hole_mass_mₑ": 0.59, "hole_masses_by_direction_mₑ": {"along a": 0.31, "along b": 0.59, "normal to the ab plane": 5.7}, "hole_mass_within_layers_mₑ": 0.41, "hole_density_of_states_mass_mₑ": 1.0, "effective_density_of_valence_states_at_300_K_per_cm3": 2.5e+19, "distance_to_the_next_valence_band_of_its_spin_eV": 0.02}, "structure": {"cell": {"a": 5.745, "b": 3.342, "c": 6.083, "beta": 108.34}, "sites": [["Mn", "2a", 0, 0, 0], ["S", "4i", 0.2581, 0, 0.7709]], "relaxed_in": "r²SCAN+rVV10", "starting_structure": "a guess, made by putting other elements into another crystal's structure, and relaxing or resizing it with learned potentials"}, "ground_state": {"method": "r²SCAN+rVV10", "program": "dft", "energy_above_hull_meV_per_atom": 0, "magnetic_order": "antiferromagnetic"}, "notes_on_the_results": {"notes": ["The gap of these bands, 0.42 eV, is well under HSE06's, 0.70, but HSE06 can overstate the gaps of such compounds, so either may be the nearer.", "The real crystal may be a metal, without these band edges.", "The remaining notes are on the crystal's structure and ground state.", "The crystal's structure is within 0.1 Å of space group R-3m.", "In its magnetic order, a distortion shifts atoms by up to 0.02 Å, which is averaged out in the structure that is given."]}, "run_times": {"this_property": ["r²SCAN+rVV10 single point with band energies, 6 runs (12 atoms, 192 k-points, spin-polarised): from 15 s (bands at 74 k-points) to 31 s (bands at 320 k-points) on 16 vCPUs (Intel Xeon), summing to 2.2 min.", "BoltzTraP2, band interpolation and Boltzmann transport (12 atoms, 14 bands, 582 irreducible k-points): 7 s on 4 vCPUs (AMD EPYC).", "Together these used 36 vCPU-minutes."]}}